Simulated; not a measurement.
{"property": "nucleation of a metal on a surface: a small cluster, flat against heaped", "metal": "Zn", "atoms": 2, "substrate": "bare RuAl(110)", "series": ["Zn clusters on bare RuAl(110), by the number of atoms", "Clusters of 2 atoms on bare RuAl(110), by the metal", "Clusters of 2 Zn atoms, by the substrate"], "slab": "The slab was cut from the bulk crystal, with 4 atomic layers. The lowest 2 are held at the bulk's places. Its cell has 64 atoms. In r²SCAN+rVV10 this slab is slightly lower with weak magnetic moments, which may be an artefact of the functional.", "method": "Plane-wave PAW DFT, with a dipole correction, a 3×3 k-mesh and 0.15 eV of Gaussian smearing, from which the energies are extrapolated to none. PBEsol (cutoff 420 eV) chose the structures. r²SCAN+rVV10 (450 eV) and RPBE (420 eV) relaxed those again wherever they give a value, with no wider search. All are on r²SCAN+rVV10's lattice. In the DFT code each final energy had a search for lower electronic states with collinear spins, which doesn't try every magnetic order. There is no spin–orbit, zero-point or thermal term, and no vibrations were calculated. The free atom is in each method's lowest state, which needn't be the real atom's.", "search": "The learned potentials PET-MAD-S v1.6.0 and PET-OMat-S v1.0.0 (with D3) and a third one relaxed 350 random, grown and altered starts, and any that split or came within 4.3 Å of its periodic image was dropped. PBEsol at 420 eV on a 2×2 k-mesh shifted off Γ began to relax 16 of their low structures, and went on with 4, of which 3 had the full settings. A potential also chose some of the relaxations' steps, but every structure here ends on DFT's own forces (at most 0.06 eV/Å, or 0.08 in the other relaxed methods).", "definitions": "A cluster is heaped if an atom sits on top of others, or stands over 1.2 Å above one and clearly further from the slab, so an upright one counts. Any other is called flat, and can be tilted, puckered or even three-dimensional. Either may be a saddle. One under which a bond of the slab has parted counts apart, as reacted. Reactions, alloying and defects weren't searched for. But for their difference, the energies are of the lower of flat and heaped, and a positive binding is a gain.", "known_errors": "This method missed our own marks against measurements. In r²SCAN+rVV10, dimers' binding on metals had a median error of 47% (0.09 eV; always guessing the measured median gives 34%), too strong in 6 of 14, with the right sign in 10 of 11 changes over 0.1 eV. Lone atoms' binding, nearly all on metals, had a median error of 26% (0.53 eV; always guessing the measured median gives 15%), too strong in 21 of 26, with the right sign in 48 of 62 changes over 0.1 eV. Whether the flat cluster of six is the lower gave the observed wetting in 50 of 59 pairs, and wrongly said 'wets' in 9 and 'does not wet' in 0, while guessing that metals alone are wetted gets 50. No nitride, silica or passivated face was among these. A search of twice the effort from another seed, on 25 random pairs of this sort, ended over 0.1 eV lower for 8 of 129 structures and as much higher for 1 (by at most 1.2 eV, or 11% of that one's binding against free atoms). It found 6 forms that the first hadn't, and missed 3. With a denser mesh (and a metal one layer thicker) or a wider sheet, the binding per atom of 12 clusters of four against free atoms moved by at most 0.09 eV (2%). Heaped less flat moved by at most 0.11 eV (10% of its mean size), but for one case whose new search missed the lowest heap, by 2.0 eV.", "doubts": ["Some of these results are doubtful; see the notes after them."], "energies_eV": {"heaped less flat, for the whole cluster (positive if flat is lower)": {"PBEsol": 1.61, "r²SCAN+rVV10": 1.66, "RPBE": 1.07}, "binding per atom, against lone adatoms": {"PBEsol": 0.11, "r²SCAN+rVV10": 0.13, "RPBE": 0.09}, "binding of the last atom, against a lone adatom": {"PBEsol": 0.22, "r²SCAN+rVV10": 0.26, "RPBE": 0.17}, "energy per atom over the bulk metal": {"PBEsol": -0.47, "r²SCAN+rVV10": -0.43, "RPBE": -0.52}, "binding per atom, against free atoms": {"PBEsol": 2.05, "r²SCAN+rVV10": 2.12, "RPBE": 1.26}}, "agreement_on_the_sign": {"heaped less flat, for the whole cluster (positive if flat is lower)": "all 3 methods agree", "binding per atom, against lone adatoms": "all 3 methods agree"}, "structures_in_PBEsol": {"surface_cell_ang": [[11.91, 0.0], [-5.95, 8.42]], "flat": {"shape": "a line", "raised_atoms": 0, "distances_between_neighbours_ang": [2.94], "each_atom's_nearest_in_the_slab_ang": ["Ru 2.44, Ru 2.48", "Ru 2.44, Ru 2.48"], "heights_over_the_clean_slab's_highest_atom_but_H_ang": [1.94, 1.94], "largest_move_of_a_slab_atom_but_H_ang": 0.08, "bader_charge_e": 0.22, "atoms'_Hirshfeld_moments_muB": [0.0, 0.0], "moment_of_the_cell_muB": 0.0, "work_function_eV": 4.34, "binding_within_the_cluster_lifted_off_and_frozen_eV": 0.13, "binding_of_that_frozen_cluster_to_the_slab_eV": 3.97, "distance_to_its_periodic_image_ang": 8.9, "atoms_from_its_middle_ang": ["Zn -1.47 0.00 0.00", "Zn 1.47 0.00 0.00"], "nearest_slab_atoms_ang": ["Ru 0.00 0.00 -1.95", "Ru -3.04 0.00 -1.92", "Ru 3.04 0.00 -1.92", "Al -1.51 -2.11 -1.96", "Al 1.51 -2.11 -1.96", "Al -1.51 2.11 -1.96", "Al 1.51 2.11 -1.96"]}, "heaped": {"shape": "a line", "raised_atoms": 1, "distances_between_neighbours_ang": [2.49], "each_atom's_nearest_in_the_slab_ang": ["Ru 4.67", "Ru 2.48, Ru 2.48, Al 2.83, Al 2.83"], "heights_over_the_clean_slab's_highest_atom_but_H_ang": [4.39, 1.91], "largest_move_of_a_slab_atom_but_H_ang": 0.09, "bader_charge_e": 0.18, "atoms'_Hirshfeld_moments_muB": [0.0, 0.0], "moment_of_the_cell_muB": 0.0, "work_function_eV": 4.02, "binding_within_the_cluster_lifted_off_and_frozen_eV": 0.01, "binding_of_that_frozen_cluster_to_the_slab_eV": 2.49, "distance_to_its_periodic_image_ang": 10.3, "atoms_from_its_middle_ang": ["Zn 0.01 0.00 1.24", "Zn -0.01 0.00 -1.24"], "nearest_slab_atoms_ang": ["Ru -1.58 0.00 -3.16", "Ru 1.56 0.00 -3.16", "Al -0.01 -2.08 -3.16", "Al -0.01 2.08 -3.16"]}}, "lone_adatom": {"binding_against_the_free_atom_eV": {"PBEsol": 1.94, "r²SCAN+rVV10": 1.99, "RPBE": 1.17}, "in_PBEsol": {"each_atom's_nearest_in_the_slab_ang": ["Ru 2.47, Ru 2.47"], "heights_over_the_clean_slab's_highest_atom_but_H_ang": [1.94], "largest_move_of_a_slab_atom_but_H_ang": 0.05, "bader_charge_e": 0.11, "atoms'_Hirshfeld_moments_muB": [0.0], "moment_of_the_cell_muB": 0.0, "work_function_eV": 4.55}}, "free_atom's_unpaired_electrons": {"PBEsol": 0.0, "r²SCAN+rVV10": 0.0, "RPBE": 0.0}, "bulk_metal_cohesive_energy_eV": {"PBEsol": 1.58, "r²SCAN+rVV10": 1.69, "RPBE": 0.74}, "clean_slab_in_PBEsol": {"work_function_eV": 4.78}, "notes_on_the_results": {"doubts": ["The program questioned the state or energy of the lone adatom in r²SCAN+rVV10 (lower_energy_magnetic_state), the flat cluster in r²SCAN+rVV10 (unconfirmed_state), the heaped cluster in r²SCAN+rVV10 (lower_energy_magnetic_state) and the clean slab in r²SCAN+rVV10 (lower_energy_magnetic_state).", "The clean slab is magnetic in r²SCAN+rVV10, which may be an artefact, and the energies there include whatever of that magnetism the metal quenches."]}, "run_times": ["relaxations with a learned potential, and not DFT, 6 runs (65 to 66 atoms): 1 to 6 s each on one shared H100.", "search for a cluster's structures on the learned potential PET-MAD-S v1.6.0, 2 runs (65 to 66 atoms): 129 to 305 s each on 8 vCPUs (AMD EPYC).", "search for a cluster's structures on the learned potential PET-OMat-S v1.0.0, 2 runs (65 to 66 atoms): 113 to 218 s each on 8 vCPUs (AMD EPYC).", "PBEsol points of a first look at a cluster, in the DFT code, 7 runs (65 to 66 atoms): 9 to 10 s each on one H100.", "PBEsol points of a first look at a cluster (first steps chosen on PET-MAD-S v1.6.0, corrected to them), in the DFT code, 7 runs (65 to 66 atoms): 16 to 37 s each on one H100.", "PBEsol points of a first look at a cluster (first steps chosen on PET-OMat-S v1.0.0, corrected to them), in the DFT code, 8 runs (65 to 66 atoms): 15 to 58 s each on one H100.", "PBEsol points that relax a cluster, with the search for lower states (first steps chosen on PET-MAD-S v1.6.0, corrected to them), in the DFT code, 2 runs (65 to 66 atoms): 24 to 25 s each on one H100.", "PBEsol points that relax a cluster, with the search for lower states, in the DFT code (66 atoms): 17 s on one H100.", "PBEsol points that relax a cluster, with the search for lower states (first steps chosen on PET-OMat-S v1.0.0, corrected to them), in the DFT code (66 atoms): 23 s on one H100.", "r²SCAN+rVV10 points that relax a cluster, with the search for lower states (first steps chosen on PET-MAD-S v1.6.0, corrected to them), in the DFT code, 2 runs (65 to 66 atoms): 43 to 90 s each on one H100.", "RPBE points that relax a cluster, with the search for lower states (first steps chosen on PET-MAD-S v1.6.0, corrected to them), in the DFT code, 2 runs (65 to 66 atoms): 26 to 27 s each on one H100.", "PBEsol single points of a cluster lifted off its slab, with the search for lower states, in the DFT code, 2 runs (2 atoms): 7 to 8 s each on one H100.", "r²SCAN+rVV10 points that relax a cluster, with the search for lower states, in the DFT code (66 atoms): 24 s on one H100.", "RPBE points that relax a cluster, with the search for lower states, in the DFT code (66 atoms): 20 s on one H100.", "r²SCAN+rVV10 relaxation of a clean slab (64 atoms): 774 s on 16 vCPUs (AMD EPYC).", "PBEsol relaxation of a clean slab, 2 runs (64 atoms): 38 to 125 s each on 16 vCPUs (AMD EPYC).", "test of whether clusters break a slab's bonds, on the learned potential PET-MAD-S v1.6.0 (68 atoms): 87 s on 4 vCPUs (AMD EPYC).", "test of whether clusters break a slab's bonds, on the learned potential PET-OMat-S v1.0.0 (68 atoms): 70 s on 4 vCPUs (AMD EPYC).", "drawing of a cluster's random starts, 14 runs (65 to 70 atoms): 2 to 3 s each on 4 vCPUs (AMD EPYC, Intel Xeon).", "RPBE relaxation of a clean slab, 2 runs (64 atoms): 53 to 185 s each on 16 vCPUs (AMD EPYC, Intel Xeon).", "PBEsol single point of a clean slab, with the search for lower states, in the DFT code (64 atoms): 132 s on 16 vCPUs (AMD EPYC).", "PBEsol states of a free atom in the DFT code (1 atoms): 11 s on 8 vCPUs (AMD EPYC).", "PBEsol relaxation of a bulk metal in the DFT code (2 atoms): 8 s on 8 vCPUs (AMD EPYC).", "r²SCAN+rVV10 single point of a clean slab, with the search for lower states, in the DFT code (64 atoms): 672 s on 16 vCPUs (Intel Xeon).", "r²SCAN+rVV10 states of a free atom in the DFT code (1 atoms): 23 s on 8 vCPUs (AMD EPYC).", "r²SCAN+rVV10 relaxation of a bulk metal in the DFT code (2 atoms): 10 s on 8 vCPUs (AMD EPYC).", "RPBE single point of a clean slab, with the search for lower states, in the DFT code (64 atoms): 166 s on 16 vCPUs (Intel Xeon).", "RPBE states of a free atom in the DFT code (1 atoms): 7 s on 8 vCPUs (AMD EPYC).", "RPBE relaxation of a bulk metal in the DFT code (2 atoms): 8 s on 8 vCPUs (AMD EPYC)."]}